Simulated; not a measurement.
{"formula": "K2AuPO4", "space_group": "P2_1/m", "property": "Bader charges", "method": {"name": "r²SCAN, with Bader's analysis of the density", "program": "our DFT code", "known_error": "In our tests on over 100 crystals, our DFT code's and VASP's mean charges of an element differed by 0.01 e in the median, and by about 0.3 e at most, in perchlorates, where our DFT code's match a calculation with all the electrons."}, "notes": ["Sites are numbered by element in the order of the structure's list, and are given only where an element's atoms differ by 0.05 e or more.", "A Bader charge is not an oxidation state: in a salt it's usually smaller, and in an alloy it also counts how the atoms share the space.", "Our own script averages the atoms' charges, and gives any maximum of the density on a bond between two like atoms of a non-metal or metalloid to those atoms.", "The values leave out spin–orbit coupling.", "The remaining notes are on the crystal's structure and ground state.", "In our tests on compounds of Rh, Ir, Pd, Pt or Au with oxygen or a halogen, the gap in r²SCAN was typically 30 to 50% narrower than HSE06's, which may itself be too wide."], "structure": {"cell": {"a": 6.176, "b": 5.863, "c": 7.507, "beta": 94.5}, "sites": [["K", "2e", 0.1967, 0.25, 0.5473], ["K", "2e", 0.5102, 0.25, 0.1647], ["Au", "2a", 0, 0, 0], ["P", "2e", 0.7159, 0.25, 0.7006], ["O", "2e", 0.519, 0.25, 0.8101], ["O", "2e", 0.6652, 0.25, 0.4998], ["O", "4f", 0.139, 0.532, 0.2535]], "relaxed_in": "r²SCAN", "starting_structure": "a guess, made by putting other elements into another crystal's structure, and relaxing or resizing it with learned potentials"}, "values": {"mean_charges_e": {"K": 0.87, "Au": 0.4, "P": 3.83, "O": -1.49}, "charges_of_unlike_sites_e": {"O1": -1.59, "O2": -1.58, "O3": -1.4}, "mean_basin_volumes_Å3": {"K": 19.7, "Au": 26.7, "P": 2.9, "O": 16.6}}, "ground_state": {"method": "r²SCAN", "program": "our DFT code", "energy_above_hull_meV_per_atom": 0, "magnetic_order": "none"}, "run_times": {"this_property": ["Our DFT code, r²SCAN single point with Bader charges (16 atoms, 150 k-points): 8 s on 16 vCPUs (Intel Xeon)."]}}